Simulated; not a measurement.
{"formula": "KNbBr6", "space_group": "C2/c", "property": "band gap", "method": {"name": "HSE06, without phonons or spin–orbit coupling, but for the values that name the coupling", "program": "dft", "known_error": "We have no test on such crystals, and in our tests on other compounds of early transition metals HSE06 was usually wider than the measured gap, mostly an edge of absorption, by 0.4 to 1.0 eV."}, "notes": ["HSE06's band edges were sought on its k-mesh, at points where the ground state's bands lie at or near their edges, and where its own levels pointed to a narrower gap. So a place that symmetry doesn't fix is usually taken from those bands, and is only rough.", "Coordinates of k are in the reciprocal axes of the conventional cell."], "structure": {"cell": {"a": 10.28, "b": 8.915, "c": 11.183, "beta": 93.73}, "sites": [["K", "4e", 0, 0.5192, 0.25], ["Nb", "4c", 0.25, 0.25, 0], ["Br", "8f", 0.0253, 0.1739, 0.9207], ["Br", "8f", 0.1831, 0.4762, 0.5039], ["Br", "8f", 0.1851, 0.2126, 0.2135]], "relaxed_in": "r²SCAN+rVV10", "starting_structure": "a guess, made by putting other elements into another crystal's structure, and relaxing or resizing it with learned potentials"}, "values": {"band_gap_eV": 2.32, "gap_type": "indirect", "valence_top_at": "near k = (0.11, 0, −0.15)", "conduction_bottom_at": "zone-boundary point k = (1, 0, 0)", "least_direct_gap_eV": 2.36, "least_direct_gap_at": "zone-boundary point k = (1, 0, 0)", "band_gap_with_spin_orbit_eV": 2.22}, "ground_state": {"method": "r²SCAN+rVV10", "program": "dft", "energy_above_hull_meV_per_atom": 0, "band_gap_eV": 1.66, "magnetic_order": "none"}, "notes_on_the_results": {"notes": ["The gap with spin–orbit coupling is HSE06's, less the 0.10 eV that the coupling takes from the gap in r²SCAN on this structure."]}, "run_times": {"this_property": ["HSE06 single point with band energies (16 atoms, 18 k-points, bands at 5 k-points): 27 s on 16 vCPUs (Intel Xeon).", "r²SCAN single point (16 atoms, 18 k-points): 13 s on 4 vCPUs (Intel Xeon).", "r²SCAN single point (16 atoms, 96 k-points): 10 s on 16 vCPUs (Intel Xeon).", "r²SCAN single point with band energies, 3 runs (16 atoms, 18 k-points): from 6 s (bands at 25 k-points) to 29 s (bands at 55 k-points) on 16 vCPUs (Intel Xeon), summing to 60 s.", "r²SCAN+SOC single point with band energies (16 atoms, 18 k-points, with a search for the band edges over many further k-points): 13 s on 16 vCPUs (Intel Xeon).", "Together these used 30 vCPU-minutes.", "Of these, the runs added for a study of the band edges with spin–orbit coupling (methods run: r²SCAN, r²SCAN+SOC) used 23 vCPU-minutes.", "A calculation may also rest on runs that weren't added for it."]}}